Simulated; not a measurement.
{"subject": "Segregation of Ti to the Σ5 (210)[001] symmetric tilt boundary of Rh (fcc)", "series": ["Guests at the Σ5 (210)[001] symmetric tilt boundary of Rh (fcc), in which the guest changes", "Ti at the grain boundaries of Rh (fcc), in which the boundary changes", "Ti at the Σ5 (210)[001] symmetric tilt boundary of fcc metals, in which the host changes"], "method": "Plane-wave PAW r²SCAN, at a cutoff of 450 eV, with no spin–orbit coupling, zero-point energy or entropy. The periodic cell has 150 sites and one guest for every 0.81 nm² of the boundary, 8.5 Å from its images. Its size is fixed, and its second boundary, whose atoms are held, is 13.1 Å away. The learned potential PET-MAD proposed forms at the boundary from 24 starts. r²SCAN relaxed 9 of those forms, mostly the likeliest to be lowest. The perfect crystal, in a cell of 108 sites, was searched likewise. The starts had the guest both on sites and in holes, and an atom that it replaces goes to the perfect crystal. A guest beside a vacancy wasn't tried, and a large one may lie lower there. Relaxations ran to 0.015 eV/Å, looser than the program's default, on 5 k-points with a Gaussian smearing of 0.25 eV. Each energy is a single point on 25 k-points, at a smearing of 0.15 eV, with a search for lower electronic states, extrapolated to no smearing. In those the program solves a few k-points and interpolates to the rest, which isn't its default, and the search's trials take a coarser mesh. The other cells' meshes are about as dense. The other methods are such single points on r²SCAN's lowest structures, scaled to their own volume of Rh: PBEsol (360 eV, lengths × 0.9943) and RPBE (360 eV, lengths × 1.0142). Neighbours are an element's atoms up to 1.25 times as far as its nearest. A segregation energy is a form's energy less that of the guest's lowest form in the perfect crystal, so a negative one means that the boundary binds it. Whether the guest would dissolve or precipitate isn't tested.", "known_errors": "In our tests on 14 cases in metals, twice the area moved the lowest segregation energy by 0.04 eV on average (6% of the mean size, and at most 0.20 eV), and the change in the work of separation by 0.05 eV on average (5% of the mean size, and at most 0.39 eV). Harder searches on other potentials found a form over 0.05 eV lower, in the bulk or at the boundary, in none of 40 random cases, and on the faces in 1 of 40.", "lab_check": "This sort missed its lab check, of segregation energies in metals. Differences between guests' enthalpies in one metal were off by 0.43 eV, or 139% of their measured size. The median of three of our higher-energy boundaries stood for a polycrystal. Ours is the lowest site's energy at 0 K, while a measurement is made hot, and averages over many sites.", "clean_boundary": {"method": "r²SCAN", "crystal": "fcc", "sigma": 5, "disorientation_deg": 36.87, "energy_J_m2": 1.457, "excess_volume_A": 0.38, "work_of_separation_J_m2": 4.15, "roomiest_hole_radius_A": 2.2, "roomiest_hole_radius_in_the_bulk_A": 1.9, "repeat_in_coincidence_cells": 1, "found_by": "A search of 1,798 trials on interatomic potentials, ranked by the learned PET-MAD, varied the grains' slide, the boundary's number of atoms and its repeat, at the crystal's composition. r²SCAN relaxed the lowest candidates, and this is the lowest of those that ended soundly, or the simplest that ties with it."}, "in_the_perfect_crystal": [{"form": "in place of Rh", "r²SCAN": {"site_without_the_guest": {"neighbours": "12 Rh at a mean 2.69 Å", "Voronoi_volume_A3": 13.7}, "guest_to_neighbours_A": {"Rh": [2.67, 2.68, 2.68, 2.68, 2.68, 2.68, 2.68, 2.68, 2.68, 2.68, 2.68, 2.68]}, "guest_Voronoi_volume_A3": 13.5, "largest_move_of_the_host_A": 0.03, "guest_Bader_charge_e": 1.55}}], "at_the_boundary": [{"form": "in place of Rh, 2.7 Å from the plane (the tightest site)", "such_places_per_nm2": 6.19, "r²SCAN": {"site_without_the_guest": {"neighbours": "12 Rh at a mean 2.69 Å", "Voronoi_volume_A3": 13.7}, "guest_to_neighbours_A": {"Rh": [2.55, 2.55, 2.66, 2.66, 2.66, 2.7, 2.71, 2.71, 2.73, 2.73, 2.75, 2.8]}, "guest_Voronoi_volume_A3": 13.7, "largest_move_of_the_host_A": 0.06, "guest_Bader_charge_e": 1.55, "segregation_energy_eV": -0.07}}, {"form": "in place of Rh, 2.8 Å from the plane", "such_places_per_nm2": 6.19, "r²SCAN": {"site_without_the_guest": {"neighbours": "12 Rh at a mean 2.69 Å", "Voronoi_volume_A3": 13.8}, "guest_to_neighbours_A": {"Rh": [2.56, 2.56, 2.66, 2.66, 2.67, 2.71, 2.71, 2.71, 2.73, 2.73, 2.75, 2.82]}, "guest_Voronoi_volume_A3": 13.7, "largest_move_of_the_host_A": 0.05, "guest_Bader_charge_e": 1.55, "segregation_energy_eV": -0.07}}, {"form": "in place of Rh, 1.2 Å from the plane", "such_places_per_nm2": 6.19, "r²SCAN": {"site_without_the_guest": {"neighbours": "10 Rh at a mean 2.65 Å", "Voronoi_volume_A3": 14.4}, "guest_to_neighbours_A": {"Rh": [2.31, 2.57, 2.57, 2.57, 2.61, 2.61, 2.67, 2.74, 2.88, 2.88]}, "guest_Voronoi_volume_A3": 14.2, "largest_move_of_the_host_A": 0.06, "guest_Bader_charge_e": 1.51, "segregation_energy_eV": -0.05}}, {"form": "in place of Rh, 1.1 Å from the plane", "such_places_per_nm2": 6.19, "r²SCAN": {"site_without_the_guest": {"neighbours": "10 Rh at a mean 2.64 Å", "Voronoi_volume_A3": 14.3}, "guest_to_neighbours_A": {"Rh": [2.31, 2.57, 2.57, 2.58, 2.61, 2.61, 2.67, 2.77, 2.85, 2.85]}, "guest_Voronoi_volume_A3": 14.1, "largest_move_of_the_host_A": 0.06, "guest_Bader_charge_e": 1.51, "segregation_energy_eV": -0.04}}, {"form": "in place of Rh, 1.8 Å from the plane", "such_places_per_nm2": 6.19, "r²SCAN": {"site_without_the_guest": {"neighbours": "11 Rh at a mean 2.71 Å", "Voronoi_volume_A3": 15.0}, "guest_to_neighbours_A": {"Rh": [2.57, 2.63, 2.63, 2.66, 2.66, 2.73, 2.73, 2.76, 2.84, 2.84, 2.86]}, "guest_Voronoi_volume_A3": 15.1, "largest_move_of_the_host_A": 0.09, "guest_Bader_charge_e": 1.56, "segregation_energy_eV": -0.01}}, {"form": "in place of Rh, 1.9 Å from the plane", "such_places_per_nm2": 6.19, "r²SCAN": {"site_without_the_guest": {"neighbours": "11 Rh at a mean 2.70 Å", "Voronoi_volume_A3": 15.0}, "guest_to_neighbours_A": {"Rh": [2.59, 2.62, 2.62, 2.67, 2.67, 2.73, 2.73, 2.75, 2.83, 2.83, 2.85]}, "guest_Voronoi_volume_A3": 15.1, "largest_move_of_the_host_A": 0.08, "guest_Bader_charge_e": 1.56, "segregation_energy_eV": 0.01}}, {"form": "in place of Rh, on the plane (the roomiest site)", "such_places_per_nm2": 6.19, "r²SCAN": {"site_without_the_guest": {"neighbours": "12 Rh at a mean 2.81 Å", "Voronoi_volume_A3": 16.2}, "guest_to_neighbours_A": {"Rh": [2.72, 2.73, 2.73, 2.73, 2.79, 2.82, 2.82, 2.83, 2.83, 2.84, 2.85, 2.85]}, "guest_Voronoi_volume_A3": 16.0, "largest_move_of_the_host_A": 0.04, "guest_Bader_charge_e": 1.55, "segregation_energy_eV": 0.22}}], "lowest_form": {"segregation_energy_eV": {"r²SCAN": -0.07, "PBEsol": -0.08, "RPBE": -0.07}, "agreement": "The methods agree on the sign. In r²SCAN, PBEsol and RPBE the boundary binds the guest. They span 0.01 eV, or 12% of the largest."}, "cohesion": {"method": "The cell is parted at the weakest cut that was found for the clean boundary (others may be as weak) by 13 Å of vacuum, with a dipole correction, and relaxed. The change in the work of separation is the guest's energy on the faces less that in its lowest form at the boundary (Rice and Wang's measure), so a positive one strengthens it and a negative one embrittles it. This is ideal brittle parting, with no plasticity, and it matters only as far as the guest gathers there. r²SCAN relaxed 3 of the potential's forms on the faces.", "lab_check": "This sort passed its lab check, of the sign of a guest's effect on cohesion in metals. Most of those measurements are loose, and the size of the change is unchecked.", "doubts": ["Some of these results are doubtful; see the notes after them."], "with_the_guest_in_its_lowest_form_on_or_just_under_either_face": {"form": "in place of Rh, 2.3 Å beneath the outermost plane of a face", "r²SCAN": {"site_without_the_guest": {"neighbours": "12 Rh at a mean 2.68 Å", "Voronoi_volume_A3": 13.5}, "guest_to_neighbours_A": {"Rh": [2.48, 2.62, 2.62, 2.64, 2.69, 2.69, 2.69, 2.7, 2.7, 2.72, 2.72, 2.75]}, "guest_Voronoi_volume_A3": 13.4, "largest_move_of_the_host_A": 0.04, "guest_Bader_charge_e": 1.57, "change_in_work_function_eV": 0.0, "segregation_energy_eV": -0.3}, "change_in_work_of_separation_eV_per_guest": {"r²SCAN": -0.22, "PBEsol": -0.2, "RPBE": -0.2}, "at_this_coverage": {"r²SCAN": {"J_m2": -0.04, "percent_of_the_clean_work": -1.1}}, "agreement": "The methods agree on the sign. In r²SCAN, PBEsol and RPBE it lowers the work of separation of the boundary. They span 0.02 eV, or 9% of the largest."}, "with_the_guest_left_where_that_cut_finds_it": "the same form", "notes_on_the_results": {"doubts": ["In r²SCAN, on the faces, the cell without the guest is magnetic, which may be an artefact."]}}, "structure": {"about": "The lowest form at the boundary, relaxed in r²SCAN, in Å, from the guest outwards. The boundary is normal to z.", "cell": [[9.502, -4.249, 0.0], [0.0, 8.498, 0.0], [0.0, 0.0, 26.248]], "atoms": "Ti 0.00 0.00 0.00; Rh 1.90 0.85 -1.48; Rh -1.91 0.85 -1.48; Rh -1.90 -1.66 -0.83; Rh 1.90 -1.66 -0.83; Rh 0.00 -2.49 0.95; Rh 1.89 -0.82 1.75; Rh -1.89 -0.82 1.75; Rh 0.00 2.58 -0.84; Rh 1.88 1.74 0.95; Rh -1.89 1.74 0.95; Rh 0.00 0.87 2.61; Rh 0.00 -0.83 -2.68; Rh 0.00 -3.36 -1.48; Rh 3.78 0.02 0.08; Rh -3.78 0.02 0.08; Rh 0.00 3.40 1.76; Rh 0.00 -1.67 3.50; Rh 1.89 0.89 -3.85; Rh -1.89 0.89 -3.85; Rh 1.90 -4.23 0.07; Rh 3.80 -2.51 0.96; Rh -3.80 -2.51 0.96; Rh -3.81 2.57 -0.82; Rh 1.90 -3.37 2.62; Rh -1.90 -3.37 2.62; Rh -1.90 4.27 0.07; Rh 1.90 0.01 4.29; Rh -1.90 0.01 4.29; Rh 3.79 0.88 2.63; Rh -3.80 0.88 2.63; Rh 3.80 -0.82 -2.65; Rh -3.80 -0.82 -2.65; Rh -1.90 3.43 -2.65; Rh 1.90 2.57 3.51; Rh -1.90 2.57 3.51; Rh 0.00 -3.37 -3.85; Rh -1.91 -1.64 -4.48; Rh 1.91 -1.64 -4.49; Rh 0.00 2.61 -4.49; Rh 3.83 -3.43 -1.47; Rh 0.00 0.06 -5.40; Rh -3.82 3.44 1.76; Rh 3.81 -1.68 3.52; Rh -3.81 -1.68 3.52; Rh 0.00 1.72 5.20; Rh 0.00 -4.24 4.29; Rh 1.90 -5.07 -2.65; Rh 1.90 -2.54 5.17; Rh -1.90 -2.54 5.17; Rh 0.00 -0.83 6.04; Rh 3.80 -3.34 -3.84; Rh -3.80 2.61 -4.49; Rh -3.83 5.07 -1.47; Rh 3.81 -5.06 1.76; Rh 3.80 0.07 -5.39; Rh -3.80 0.07 -5.39; Rh 3.80 1.71 5.17; Rh -3.80 1.71 5.17; Rh 0.00 -2.46 -6.28; Rh 1.90 1.80 -6.29; Rh -1.90 1.79 -6.29; Rh 1.90 -4.18 -5.39; Rh 3.81 -5.93 -0.82; Rh 3.80 -4.24 4.30; Rh -3.80 4.26 4.30; Rh 1.90 0.85 6.84; Rh -1.91 0.85 6.84; Rh -1.90 4.32 -5.39; Rh 3.80 -0.84 6.05; Rh -3.80 -0.84 6.05; Rh -1.90 3.41 6.04; Rh 1.90 -0.77 -7.08; Rh -1.90 -0.77 -7.08; Rh -3.80 5.15 -3.84; Rh 0.00 -3.40 6.84; Rh 3.80 -2.46 -6.28; Rh -3.80 -2.46 -6.28; Rh 0.00 3.48 -7.08; Rh 0.00 0.93 -7.95; Rh 1.90 -5.09 6.04; Rh -1.90 -1.68 7.73; Rh 1.90 -1.68 7.73; Rh 0.00 2.57 7.73; Rh 3.79 -5.88 -4.49; Rh 3.80 -3.40 6.84; Rh 0.00 0.02 8.63; Rh -3.80 3.48 -7.08; Rh 1.90 -3.32 -7.95; Rh -1.90 -3.32 -7.95; Rh 3.80 0.93 -7.95; Rh -3.80 0.93 -7.95; Rh 0.00 -1.62 -8.83; Rh -3.80 2.57 7.73; Rh -3.80 5.10 6.84; Rh 1.90 2.63 -8.83; Rh -1.90 2.63 -8.83; Rh 3.80 0.02 8.63; Rh -3.80 0.02 8.63; Rh 3.80 -5.02 -7.08; Rh 0.00 -2.51 9.28; Rh 1.90 1.74 9.28; Rh -1.90 1.74 9.28; Rh 3.80 -1.62 -8.83; Rh -3.80 -1.62 -8.83; Rh 1.90 -4.23 8.63; Rh 1.90 0.07 -9.62; Rh -1.90 0.07 -9.62; Rh -1.90 4.27 8.63; Rh 3.80 -2.51 9.28; Rh -3.80 -2.51 9.28; Rh 3.80 -5.93 7.73; Rh 0.00 -4.18 -9.62; Rh 0.00 1.76 -10.50; Rh 1.90 -0.79 10.47; Rh -1.90 -0.78 10.47; Rh 1.90 -2.49 -10.50; Rh -1.90 -2.49 -10.50; Rh 0.00 3.46 10.47; Rh 3.80 -4.18 -9.62; Rh -3.80 4.32 -9.62; Rh 3.80 1.76 -10.50; Rh -3.80 1.76 -10.50; Rh 0.00 -0.78 -11.37; Rh -3.80 3.46 10.47; Rh 0.00 -2.44 11.65; Rh 1.90 1.81 11.65; Rh -1.90 1.81 11.65; Rh 3.80 -0.78 -11.37; Rh -3.80 -0.78 -11.37; Rh -1.90 3.47 -11.37; Rh 3.80 -5.03 10.47; Rh 0.00 0.08 12.29; Rh 1.90 0.90 -12.17; Rh -1.90 0.90 -12.17; Rh 3.80 -2.44 11.65; Rh -3.80 -2.44 11.65; Rh 1.90 -5.03 -11.37; Rh 0.00 -3.35 -12.17; Rh 3.80 0.07 12.29; Rh -3.80 0.07 12.29; Rh 1.90 -4.17 12.29; Rh -1.90 4.32 12.29; Rh 3.80 -3.35 -12.17; Rh 1.90 -1.62 -13.05; Rh -1.90 -1.62 -13.05; Rh 0.00 2.62 -13.05; Rh -3.80 5.15 -12.17; Rh -3.80 2.63 -13.05; Rh 3.80 -5.87 -13.05"}, "run_times": ["relaxations with the learned potential PET-MAD, which propose the guest's sites, 3 runs (108 to 150 atoms): 91 to 182 s each on 16 vCPUs (AMD EPYC).", "r²SCAN relaxation, 4 runs (108 to 109 atoms): 90 to 241 s each on 8 vCPUs (AMD EPYC).", "r²SCAN single point, with a search for lower electronic states, in the DFT code, 9 runs (108 to 150 atoms): 33 to 261 s each on one H200.", "PBEsol stresses of the perfect crystal, for its lattice, in the DFT code (1 atoms): 6 s on 16 vCPUs (AMD EPYC).", "PBEsol single point, with a search for lower electronic states, in the DFT code, 2 runs (108 atoms): 144 to 244 s each on 8 vCPUs (AMD EPYC).", "RPBE stresses of the perfect crystal, for its lattice, in the DFT code (1 atoms): 5 s on 16 vCPUs (AMD EPYC).", "RPBE single point, with a search for lower electronic states, in the DFT code, 2 runs (108 atoms): 247 to 356 s each on 8 vCPUs (AMD EPYC).", "r²SCAN relaxation, 13 runs (150 atoms): 11 to 44 s each on one H200.", "r²SCAN relaxation, 3 runs (150 atoms): 12 to 29 s each on one H100.", "r²SCAN single point, with a search for lower electronic states, in the DFT code, 2 runs (150 atoms): 62 to 241 s each on one H100.", "r²SCAN single point, with a search for lower electronic states, in the DFT code (150 atoms): 1,704 s on 16 vCPUs (AMD EPYC).", "PBEsol single point, with a search for lower electronic states, in the DFT code, 3 runs (150 atoms): 29 to 38 s each on one H200.", "PBEsol single point, with a search for lower electronic states, in the DFT code (150 atoms): 1,067 s on 16 vCPUs (Intel Xeon).", "RPBE single point, with a search for lower electronic states, in the DFT code, 3 runs (150 atoms): 28 to 41 s each on one H200.", "RPBE single point, with a search for lower electronic states, in the DFT code (150 atoms): 758 s on 16 vCPUs (AMD EPYC)."]}